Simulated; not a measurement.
{"series": "Local modes of an atom on a site of Zn in zinc-blende ZnS", "what_changes": "the atom, with its charge", "about": "These values are gathered from the members' own records, and the series may have further members that aren't given here. A pair of members is compared in the methods that have both. The methods disagree on it if two put it in opposite orders, each by more than any stated margin, and it's otherwise too close to tell if one is within that margin. Signs are counted likewise. A percentage is null where the mean size is within the margin. Agreement between methods doesn't show that they're right.", "quantities": [{"quantity": "the harmonic wavenumber of the highest local vibrational mode of the defect's light atoms and their neighbours, in cm⁻¹", "methods_and_checks": ["Plane-wave PAW DFT in VASP, by finite displacements, in cells of 64 to 224 sites. Each method relaxes the defect itself, on one fixed lattice. A mode counts as local only outside the host's phonon bands, so a defect with none may still vibrate faster than one whose mode lies in a gap between them. Another method's value is for the mode that is highest in r²SCAN, though it may not be that method's own highest. It's r²SCAN's value times their ratio, which may be from a smaller cell or fewer k-points. A small v is a vacancy. For modes of heavier atoms, r²SCAN passed a check against 45 measured lines in semiconductors, with none in an oxide. It found no mode for one. Its harmonic values of the rest were 2.0% off on average and 9% at worst, and its changes between defects in one host were 8% off, with the right sign in 269 of the 270 that were over 3%. HSE06 was about 2% off, and PBEsol and RPBE 3 to 4% too low."], "members": [{"member": "S_Zn(+1)", "note": "In r²SCAN it lies 13% above the host's phonon bands. The light atom with the largest share is S (45%), which is nearest to S at 2.13 Å and S at 2.13 Å.", "r²SCAN": 399.0, "HSE06": 431.0}, {"member": "S_Zn(+2)", "note": "In r²SCAN it lies 51% above the host's phonon bands. The light atom with the largest share is S (49%), which is nearest to S at 1.98 Å and S at 2.13 Å. Its form may be metastable in r²SCAN. Its spin is undecided.", "r²SCAN": 532.0, "HSE06": 538.0, "PBEsol": 519.0, "RPBE": 519.0}, {"member": "S_Zn(-1)", "note": "In r²SCAN it lies 27% above the host's phonon bands. The light atom with the largest share is S (45%), which is nearest to S at 2.09 Å. It's sensitive to the cell's size.", "r²SCAN": 448.0, "PBEsol": 383.0, "RPBE": 420.0}, {"member": "S_Zn(0)", "note": "In r²SCAN no such mode was found. Its form may be metastable in r²SCAN. Its structure changed much as it was relaxed. It's sensitive to the cell's size."}], "agreement": {"margin": 10.0, "all methods": {"on_each_member's_sign": {"agree": 3, "disagree": 0}, "on_each_pair's_order": {"agree": 2, "disagree": 0}}, "HSE06 against r²SCAN": {"on_each_member's_sign": {"agree": 2, "disagree": 0}, "on_each_pair's_order": {"agree": 1, "disagree": 0}, "mean_difference": 19.0, "mean_absolute_difference_as_percent_of_the_mean_size": 4.1, "mean_absolute_difference_in_changes_between_members_as_percent_of_their_mean_size": 19.5}, "PBEsol against r²SCAN": {"on_each_member's_sign": {"agree": 2, "disagree": 0}, "on_each_pair's_order": {"agree": 1, "disagree": 0}, "mean_difference": -39.0, "mean_absolute_difference_as_percent_of_the_mean_size": 8.0, "mean_absolute_difference_in_changes_between_members_as_percent_of_their_mean_size": 61.9}, "RPBE against r²SCAN": {"on_each_member's_sign": {"agree": 2, "disagree": 0}, "on_each_pair's_order": {"agree": 1, "disagree": 0}, "mean_difference": -20.5, "mean_absolute_difference_as_percent_of_the_mean_size": 4.2, "mean_absolute_difference_in_changes_between_members_as_percent_of_their_mean_size": 17.9}}}]}